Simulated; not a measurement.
{"formula": "RaCmCl5", "space_group": "C2/c", "property": "magnetic ground state among collinear orders", "method": {"name": "r²SCAN+rVV10", "program": "dft", "known_error": "On compounds of Ce, Yb and the actinides in our tests, it told rightly whether a magnet has a net moment or is an antiferromagnet in 29 of 41, and gave moments to 30 of 43 that have no magnetic order."}, "notes": ["The moments are spins alone, and a site's is that within a sphere whose radius is about 0.4 of its atom's shortest bond.", "The values with spin–orbit coupling rest on a further run, with no atom moved and the spins started along c. All the others leave it out.", "Nearly all the compounds of Cm and Ra from which the hull is built are copies of like elements' compounds, so a missing competing phase is likelier than usual.", "The gap of a halide in r²SCAN+rVV10 is typically 25 to 35% too narrow, by our tests.", "With spin–orbit coupling a gap in r²SCAN+rVV10 is usually too narrow, so it needn't be nearer the real one than the gap without."], "caution": "Some of these results are doubtful; see the notes after them.", "structure": {"cell": {"a": 5.585, "b": 19.519, "c": 6.916, "beta": 92.65}, "sites": [["Ra", "4e", 0, 0.1714, 0.25], ["Cm", "4e", 0, 0.4229, 0.25], ["Cl", "4e", 0, 0.8721, 0.25], ["Cl", "8f", 0.0084, 0.3119, 0.9969], ["Cl", "8f", 0.2453, 0.4688, 0.5953]], "relaxed_in": "r²SCAN+rVV10", "starting_structure": "a guess, made by putting other elements into another crystal's structure, with its cell estimated from like compounds, by learned potentials and a fit to DFT's volumes"}, "values": {"magnetic_order": "ferromagnetic", "kind_of_order_is_decided_in_this_method": false, "net_moment_μB_per_formula_unit": 7.0, "magnetisation_T": 0.43, "site_moments_μB": {"Cm": 6.72}, "with_spin_orbit": {"sizes_of_spin_moments_μB": {"Cm": 6.55}, "net_spin_moment_μB_per_formula_unit": 6.84}, "without_it_on_the_same_k_points": {"sizes_of_spin_moments_μB": {"Cm": 6.72}, "net_spin_moment_μB_per_formula_unit": 7.0}, "list_of_orders": [{"order": "spins opposed in none of the Cm–Cm pairs at 4.58 Å, all at 5.59 Å and half at 8.03 Å", "energy_meV_per_magnetic_atom": -0.1}, {"order": "spins opposed in none of the Cm–Cm pairs at 4.58 Å, none at 5.59 Å and all at 8.03 Å", "energy_meV_per_magnetic_atom": 0.0}, {"order": "parallel spins", "energy_meV_per_magnetic_atom": 0}, {"order": "spins opposed in half of the Cm–Cm pairs at 4.58 Å, all at 5.59 Å and none at 8.03 Å", "energy_meV_per_magnetic_atom": 0.2}]}, "ground_state": {"method": "r²SCAN+rVV10", "program": "dft", "energy_above_hull_meV_per_atom": 0}, "notes_on_the_results": {"notes": ["By their coarse meshes of k-points, the list's energies can be several meV off.", "The lowest orders that were compared lie within 1 meV per magnetic atom of each other, so in this method the crystal would order only below about 10 K, if at all, unless other pairs of spins couple more strongly.", "Two compounds that might be among its lowest competing phases, Ra₄Cm₃Cl₁₆ (structure by analogy, space group R-3, with 46 atoms in its primitive cell) and Ra₉Cm₆Cl₃₄ (structure by analogy, space group I4/m, with 49 atoms in its primitive cell), went uncalculated, so the energy above the hull may be too low.", "The magnetic order is undecided, since the lowest states are too close to rank with confidence. One of them has opposed spins and no net moment, and the values are for another. The pairs that Cl bridges at over 140° are Cm–Cl–Cm at 5.59 Å (141°).", "No state is clearly lower than this one, of those found from nine collinear starts. The list's distances and energies, per Cm, are from rougher runs with fewer k-points, on the structure relaxed from parallel spins. With the full k-points, and relaxed only where that promised a gain, the best other state lies 0.1 meV per Cm lower. That is so slight that parallel spins are shown by convention. The gap depends on the order: in r²SCAN+rVV10 and on the same k-points, another state, with opposed spins and no net moment, has a gap that is 0.11 eV wider. The list leaves out further states, from +0.2 up."]}}